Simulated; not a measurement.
{"subject": "Diffusion of C along the coincidence interface of Ir(111) with N-terminated WC-type TaN(0001)", "series": ["Solutes and the host's own atoms diffusing along the coincidence interface of Ir(111) with N-terminated WC-type TaN(0001), in which the moving element changes", "Diffusion of C along interfaces of Ir (fcc), in which the liner or cap changes"], "method": "Plane-wave PAW r²SCAN, at a cutoff of 570 eV, with no spin–orbit coupling, zero-point energy, tunnelling or entropy. The periodic cell has 184 sites and one defect, 10.9 Å from its images. Its size is fixed, as are the atoms at its second interface, 12.8 Å away through the Ir and 10.0 Å on the other side. The perfect crystal's cell has 108 sites, and meshes that are about as dense. A learned potential proposed the defect's forms and the hops between them, some of several atoms at once, from 4.5 Å into the Ir, where heights are negative, to 1.0 Å beyond the interface. The guest wasn't tried on the sites of the TaN or inside that, where it may lie lower. An optimiser of ours then relaxed on r²SCAN's forces the forms that might be lowest, and the forms and saddles of the lowest routes, aiming at 0.03 eV/Å, on 4 k-points and with a Gaussian smearing of 0.25 eV. Those runs had no spin. For some lesser hop it found only a path that stays under the route's top, and no saddle. Hops in which atoms pass from site to site in a ring round the cell were left out. Each relaxed hop was traced from end to end, in steps that move no atom by more than about 1 Å, so a short one may have no points but its ends and its top. No frequencies were calculated. Each energy is a single point on 25 k-points, with a search for lower electronic states, extrapolated from a smearing of 0.15 eV. There the program solves a few k-points and interpolates to the rest, and the search's trials take a coarser mesh. The other methods are such single points on r²SCAN's deciding structures, on 25 k-points, scaled to their own volume of Ir: PBEsol (480 eV, lengths × 0.9959) and RPBE (480 eV, lengths × 1.011). Lengths, charges and moments are r²SCAN's. A route is a chain of hops that carries C on without end, at least partly along the named direction, and its migration barrier is its highest point over that defect's lowest form. Each activation energy counts from the lowest state in its own cell, so where the interface binds the mover it can have a higher one than the crystal and still carry more. An activation energy adds the cost of forming that defect from the lowest state of C in the same cell, with the host's atoms taken from or given to the perfect crystal. C was made to travel only as an interstitial.", "known_errors": "In random cases without a gap, a second search, twice as hard and on another potential, changed the easiest direction's value by 0.03 eV on average (2% of the mean value), and by over 0.1 eV in 4 of 32, and the other direction's by 0.02 eV on average (1% of the mean value), and by over 0.1 eV in 3 of 32. In tests, mostly of metals' grain boundaries, a new search in a cell of about twice the area changed the easiest direction's value by 0.15 eV on average (8% of the mean value), and by over 0.1 eV in 7 of 12, and the other direction's by 0.13 eV on average (6% of the mean value), and by over 0.1 eV in 3 of 11. One ordered boundary or interface at 0 K isn't a real one, which is more disordered and has many routes.", "lab_check": "This sort missed its lab check, of activation energies along wires' interfaces. Differences between liners or caps were off by 0.39 eV, or 128% of their measured size. Real liners and caps are often amorphous, and ours are crystals.", "clean_interface": {"method": "r²SCAN", "surface_cells_of_wire_and_partner": [16, 13], "angle_between_their_shortest_lattice_vectors_deg": 13.9, "wire_strain_percent": 0, "partner_principal_strains_percent": [2.7, 2.7], "wire_thickness_A": 12.8, "partner_thickness_A": 10.0, "wire_atoms_in_a_full_layer": 16, "wire_atoms_added_at_the_interface": -3, "wires_outer_layers": [{"atoms": 13, "spacing_from_the_partners_first_layer_A": 1.84}], "pairs_across_the_interface": {"Ir-N": {"shortest_A": 1.97, "within_2.54_A": {"pairs_per_nm2": 12.7, "mean_A": 1.99}}, "Ir-Ta": {"shortest_A": 3.02, "within_3.73_A": {"pairs_per_nm2": 28.3, "mean_A": 3.42}}}, "work_of_separation_J_m2": 2.95, "parted_face": "The faces keep the interface's own arrangement or number of atoms, so they aren't both perfect.", "work_of_adhesion_against_a_perfect_face_J_m2": 2.29, "work_of_parting_one_layer_within_the_wire_J_m2": 4.73, "found_by": "learned potentials' searches over translations and the number of the wire's atoms, with the lowest forms relaxed in r²SCAN. The orientation and termination were chosen, and the interface was kept sharp."}, "in_the_perfect_crystal": [{"defect": "C on a site", "searched": {"PET-MAD": {"starts": 5, "forms": 1}, "r²SCAN": {"forms": 1}}, "forms": [{"form": "A", "C": {"neighbours_A": {"Ir": [1.99, 1.99, 1.99, 1.99, 2.05]}, "next_atom_beyond_those_A": 3.32, "Voronoi_volume_A3": 11.3, "from_the_nearest_Ir_site_A": 1.87, "Bader_charge_e": -0.59}, "over_the_lowest_form_eV": {"r²SCAN": 0.0}}], "lowest_form_over_the_lowest_state_of_C_here_eV": {"r²SCAN": 0.56, "PBEsol": 0.84, "RPBE": 0.58}}, {"defect": "C as an interstitial", "searched": {"PET-MAD": {"starts": 23, "forms": 2, "paths": 8}, "r²SCAN": {"forms": 2, "paths": 1}}, "forms": [{"form": "A", "C": {"neighbours_A": {"Ir": [2.03, 2.03, 2.03, 2.03, 2.03, 2.03]}, "next_atom_beyond_those_A": 3.37, "Voronoi_volume_A3": 8.4, "Bader_charge_e": -0.67}, "over_the_lowest_form_eV": {"r²SCAN": 0.0}}, {"form": "B", "C": {"neighbours_A": {"Ir": [1.9, 1.9, 1.9, 1.9]}, "next_atom_beyond_those_A": 3.2, "Voronoi_volume_A3": 10.2, "Bader_charge_e": -0.52}, "over_the_lowest_form_eV": {"r²SCAN": 0.63}}], "lowest_form_over_the_lowest_state_of_C_here_eV": {"r²SCAN": 0.0, "PBEsol": 0.0, "RPBE": 0.0}, "main_hops": [{"hop": 1, "between_forms": ["A", "B"], "atoms_that_move_A": [["C", 1.66]], "C_at_the_top": {"neighbours_A": {"Ir": [1.85, 1.85, 1.85]}, "next_atom_beyond_those_A": 2.44, "Voronoi_volume_A3": 9.5, "Bader_charge_e": -0.49}, "top_over_its_two_ends_eV": {"r²SCAN": [1.55, 0.92]}, "top_over_the_lowest_form_eV": {"r²SCAN": 1.55}}], "lowest_route_in_any_direction": {"hops_in_a_repeat": 2, "repeat_A": 2.72, "highest_hop": 1, "migration_barrier_eV": {"r²SCAN": 1.55, "PBEsol": 1.73, "RPBE": 1.49}}}], "at_the_interface": [{"defect": "C on a site", "searched": {"PET-MAD": {"starts": 45, "forms": 29}, "r²SCAN": {"forms": 1}}, "forms": [{"form": "A", "C": {"height_A": -0.63, "neighbours_A": {"N": [1.26], "Ir": [1.8]}, "next_atom_beyond_those_A": 3.2, "Voronoi_volume_A3": 15.5, "from_the_nearest_Ir_site_A": 1.19, "Bader_charge_e": 0.64}, "over_the_lowest_form_eV": {"r²SCAN": 0.0}}], "lowest_form_over_the_lowest_state_of_C_here_eV": {"r²SCAN": 0.0, "PBEsol": 0.0, "RPBE": 0.0}}, {"defect": "C as an interstitial", "searched": {"PET-MAD": {"starts": 224, "forms": 161, "paths": 747}, "r²SCAN": {"forms": 27, "paths": 9, "further_tops_looked_at": 25}}, "forms": [{"form": "A", "C": {"height_A": -1.36, "neighbours_A": {"Ir": [1.9, 1.92, 1.96]}, "next_atom_beyond_those_A": 2.57, "Voronoi_volume_A3": 13.6, "Bader_charge_e": -0.34}, "over_the_lowest_form_eV": {"r²SCAN": 0.0}}, {"form": "B", "C": {"height_A": -1.93, "neighbours_A": {"Ir": [1.96, 1.99, 2.0, 2.03, 2.05]}, "next_atom_beyond_those_A": 3.15, "Voronoi_volume_A3": 11.1, "Bader_charge_e": -0.59}, "over_the_lowest_form_eV": {"r²SCAN": 0.03}}, {"form": "C", "C": {"height_A": -1.23, "neighbours_A": {"Ir": [1.91, 1.94, 1.96, 2.01]}, "next_atom_beyond_those_A": 2.6, "Voronoi_volume_A3": 9.9, "Bader_charge_e": -0.48}, "over_the_lowest_form_eV": {"r²SCAN": 0.03}}, {"form": "D", "C": {"height_A": -1.93, "neighbours_A": {"Ir": [1.96, 1.98, 1.99, 2.02, 2.07]}, "next_atom_beyond_those_A": 3.0, "Voronoi_volume_A3": 10.9, "Bader_charge_e": -0.59}, "over_the_lowest_form_eV": {"r²SCAN": 0.07}}, {"form": "E", "C": {"height_A": -1.3, "neighbours_A": {"Ir": [1.97, 1.97, 1.98, 2.01]}, "next_atom_beyond_those_A": 2.62, "Voronoi_volume_A3": 11.5, "Bader_charge_e": -0.45}, "over_the_lowest_form_eV": {"r²SCAN": 0.31}}, {"form": "F", "C": {"height_A": -1.39, "neighbours_A": {"Ir": [1.95, 2.02, 2.06, 2.12, 2.3]}, "next_atom_beyond_those_A": 2.61, "Voronoi_volume_A3": 10.2, "Bader_charge_e": -0.48}, "atoms_between_sites": ["C", "Ir"], "host_atoms_well_off_their_sites": 1, "over_the_lowest_form_eV": {"r²SCAN": 0.4}}, {"form": "G", "C": {"height_A": -1.25, "neighbours_A": {"Ir": [1.89, 1.98, 1.99, 2.04]}, "next_atom_beyond_those_A": 2.62, "Voronoi_volume_A3": 11.0, "Bader_charge_e": -0.42}, "atoms_between_sites": ["C", "Ir", "Ir"], "host_atoms_well_off_their_sites": 2, "over_the_lowest_form_eV": {"r²SCAN": 0.41}}, {"form": "H", "C": {"height_A": -1.35, "neighbours_A": {"Ir": [1.9, 1.98, 2.02, 2.07]}, "next_atom_beyond_those_A": 2.48, "Voronoi_volume_A3": 10.8, "Bader_charge_e": -0.43}, "atoms_between_sites": ["C", "Ir"], "host_atoms_well_off_their_sites": 1, "over_the_lowest_form_eV": {"r²SCAN": 0.46}}, {"form": "I", "C": {"height_A": -1.25, "neighbours_A": {"Ir": [1.93, 1.99, 1.99, 2.0]}, "next_atom_beyond_those_A": 2.56, "Voronoi_volume_A3": 11.4, "Bader_charge_e": -0.42}, "atoms_between_sites": ["C", "Ir"], "host_atoms_well_off_their_sites": 1, "over_the_lowest_form_eV": {"r²SCAN": 0.46}}], "lowest_form_over_the_lowest_state_of_C_here_eV": {"r²SCAN": 0.56, "PBEsol": 0.26, "RPBE": 0.48}, "main_hops": [{"hop": 1, "between_forms": ["G", "I"], "atoms_that_move_A": [["C", 1.82], ["Ir", 1.32], ["Ir", 1.11]], "C_at_the_top": {"height_A": -1.45, "neighbours_A": {"Ir": [1.98, 1.98, 2.02]}, "next_atom_beyond_those_A": 2.36, "Voronoi_volume_A3": 11.7, "Bader_charge_e": -0.47}, "top_over_its_two_ends_eV": {"r²SCAN": [0.57, 0.51]}, "top_over_the_lowest_form_eV": {"r²SCAN": 0.98}}, {"hop": 2, "between_forms": ["F", "D"], "atoms_that_move_A": [["Ir", 1.16], ["C", 1.01]], "C_at_the_top": {"height_A": -1.31, "neighbours_A": {"Ir": [1.98, 2.08, 2.12, 2.26, 2.47]}, "next_atom_beyond_those_A": 2.69, "Voronoi_volume_A3": 11.6, "Bader_charge_e": -0.49}, "top_over_its_two_ends_eV": {"r²SCAN": [0.61, 0.94]}, "top_over_the_lowest_form_eV": {"r²SCAN": 1.02}}, {"hop": 3, "between_forms": ["E", "D"], "atoms_that_move_A": [["C", 2.09]], "C_at_the_top": {"height_A": -1.55, "neighbours_A": {"Ir": [1.84, 1.86, 1.88]}, "next_atom_beyond_those_A": 2.63, "Voronoi_volume_A3": 12.9, "Bader_charge_e": -0.4}, "top_over_its_two_ends_eV": {"r²SCAN": [0.72, 0.95]}, "top_over_the_lowest_form_eV": {"r²SCAN": 1.03}}, {"hop": 4, "between_forms": ["H", "I"], "atoms_that_move_A": [["C", 1.46]], "C_at_the_top": {"height_A": -1.31, "neighbours_A": {"Ir": [1.92, 1.97, 1.97]}, "next_atom_beyond_those_A": 2.52, "Voronoi_volume_A3": 11.6, "Bader_charge_e": -0.41}, "top_over_its_two_ends_eV": {"r²SCAN": [0.66, 0.66]}, "top_over_the_lowest_form_eV": {"r²SCAN": 1.12}}], "lowest_route_along_[-101]": {"hops_in_a_repeat": 10, "repeat_A": {"[-101]": 5.44, "[1-21]": 9.42}, "highest_hop": 4, "migration_barrier_eV": {"r²SCAN": 1.12, "PBEsol": 1.22, "RPBE": 1.08}}, "lowest_route_along_[1-21]": {"hops_in_a_repeat": 10, "repeat_A": {"[-101]": 5.44, "[1-21]": 9.42}, "highest_hop": 4, "migration_barrier_eV": {"r²SCAN": 1.12, "PBEsol": 1.22, "RPBE": 1.08}}}], "result": {"in the perfect crystal": {"carried_in_r²SCAN_by": "C as an interstitial", "activation_energy_eV": {"r²SCAN": 1.55, "PBEsol": 1.73, "RPBE": 1.49}}, "along [-101]": {"carried_in_r²SCAN_by": "C as an interstitial", "activation_energy_eV": {"r²SCAN": 1.68, "PBEsol": 1.48, "RPBE": 1.56}}, "along [1-21]": {"carried_in_r²SCAN_by": "C as an interstitial", "activation_energy_eV": {"r²SCAN": 1.68, "PBEsol": 1.48, "RPBE": 1.56}}, "segregation_energy_eV_negative_if_bound": {"r²SCAN": -2.02, "PBEsol": -1.66, "RPBE": -1.77}, "easiest_top_over_the_lowest_state_in_the_perfect_crystal_eV": {"r²SCAN": -0.34, "PBEsol": -0.17, "RPBE": -0.21}, "easiest_direction_less_the_perfect_crystal_eV": {"r²SCAN": 0.13, "PBEsol": -0.25, "RPBE": 0.07}, "agreement": "The methods disagree on the sign. In PBEsol the activation energy is lower along the interface. In r²SCAN and RPBE the activation energy is higher along the interface. They span 0.38 eV, or 152% of the largest.", "with_the_segregation_energy_counted": {"about": "That difference plus the segregation energy is the change in the activation energy of the flux of C, while it's dilute and in equilibrium with the perfect crystal. A strongly bound one soon fills its sites, and then gains less.", "easiest_direction_less_the_perfect_crystal_eV": {"r²SCAN": -1.89, "PBEsol": -1.91, "RPBE": -1.7}, "agreement": "The methods agree on the sign. In r²SCAN, PBEsol and RPBE that flux has a lower activation energy along the interface. They span 0.21 eV, or 11% of the largest."}, "log10_rates": {"about": "The common logarithm of (kT/h) exp(−E/kT), per second, with that activation energy as E. The prefactor is assumed, and entropies and correlation are left out, so it may be off by a few powers of ten.", "at_100_C": {"easiest direction": {"r²SCAN": -9.8, "PBEsol": -7.1, "RPBE": -8.2, "spread": 2.7}, "perfect crystal": {"r²SCAN": -8.0, "PBEsol": -10.5, "RPBE": -7.2, "spread": 3.3}}, "at_400_C": {"easiest direction": {"r²SCAN": 0.6, "PBEsol": 2.1, "RPBE": 1.5, "spread": 1.5}, "perfect crystal": {"r²SCAN": 1.5, "PBEsol": 0.2, "RPBE": 2.0, "spread": 1.8}}}}, "structures": {"of": "C as an interstitial, at the interface, relaxed in r²SCAN", "cell_A": [[10.8748, 0.0, 0.0], [-5.4374, 9.4178, 0.0], [-0.4424, 0.3898, 22.8331]], "interface_at_z_A": 11.42, "symbols": "Ir Ir Ir Ir Ir Ir Ir Ir Ir Ir Ir Ir Ir Ir Ir Ir Ta Ta Ta Ta Ta Ta Ta Ta Ta Ta Ta Ta Ta N N N N N N N N N N N N N Ir Ir Ir Ir Ir Ir Ir Ir Ir Ir Ir Ir Ir Ir Ir Ir Ir Ir Ir Ir Ir Ir Ir Ir Ir Ir Ir Ir Ir Ir Ir Ir Ir Ir Ir Ir Ir Ir Ir Ir Ir Ir Ir Ir Ir Ir Ir Ir Ir Ir Ir Ir Ir Ir Ir Ir Ir Ir Ir Ir Ir Ir Ir Ir Ir Ir Ir Ir Ir Ir Ir Ir Ir Ir Ir Ir Ir N N N N N N N N N N N N N Ta Ta Ta Ta Ta Ta Ta Ta Ta Ta Ta Ta Ta N N N N N N N N N N N N N Ta Ta Ta Ta Ta Ta Ta Ta Ta Ta Ta Ta Ta N N N N N N N N N N N N N C", "lowest_form_A": [[-0.43, 0.52, 22.31], [-1.57, 2.99, 22.34], [-3.02, 5.28, 22.33], [-4.5, 7.58, 22.34], [2.23, 0.54, 22.32], [1.05, 2.86, 22.46], [-0.28, 5.34, 22.25], [-1.76, 7.7, 22.26], [5.24, 0.46, 22.2], [3.84, 2.7, 22.31], [2.41, 5.04, 22.28], [1.03, 7.58, 22.39], [7.89, 0.48, 22.34], [6.6, 2.84, 22.31], [5.12, 5.13, 22.32], [3.67, 7.46, 22.26], [4.24, 8.22, 19.28], [6.31, 6.03, 19.2], [-3.7, 8.93, 19.24], [8.37, 3.82, 19.23], [-1.63, 6.71, 19.24], [-0.82, 9.67, 19.27], [-0.36, 1.66, 19.29], [0.43, 4.55, 19.25], [1.27, 7.48, 19.29], [7.55, 0.94, 19.28], [2.52, 2.43, 19.24], [3.36, 5.34, 19.24], [5.44, 3.14, 19.21], [6.0, 7.68, 20.37], [-2.93, 5.48, 20.34], [-2.02, 8.35, 20.38], [-0.93, 3.29, 20.42], [-0.01, 6.17, 20.42], [0.79, 9.21, 20.48], [1.41, 1.15, 20.45], [2.12, 4.19, 20.41], [3.01, 7.04, 20.4], [9.27, 0.47, 20.51], [4.17, 2.06, 20.4], [5.05, 4.89, 20.34], [7.04, 2.67, 20.37], [-4.0, 8.73, 1.68], [0.11, 1.69, 1.71], [-1.23, 4.09, 1.68], [-2.62, 6.41, 1.66], [-1.25, 8.75, 1.64], [2.85, 1.65, 1.7], [1.48, 4.05, 1.69], [0.1, 6.41, 1.67], [1.5, 8.75, 1.67], [5.6, 1.66, 1.65], [4.22, 3.99, 1.66], [2.84, 6.35, 1.66], [4.2, 8.73, 1.68], [8.31, 1.7, 1.68], [6.93, 4.04, 1.65], [5.53, 6.36, 1.66], [-2.6, 7.96, 3.87], [1.47, 0.89, 3.92], [0.11, 3.25, 3.88], [-1.25, 5.62, 3.89], [0.13, 7.96, 3.89], [4.2, 0.89, 3.87], [2.85, 3.22, 3.87], [1.48, 5.58, 3.89], [2.84, 7.95, 3.87], [6.92, 0.89, 3.87], [5.56, 3.24, 3.88], [4.2, 5.58, 3.88], [5.54, 7.94, 3.9], [9.62, 0.9, 3.91], [8.27, 3.26, 3.88], [6.9, 5.6, 3.88], [-1.25, 7.18, 6.08], [2.83, 0.11, 6.1], [1.46, 2.46, 6.11], [0.11, 4.81, 6.08], [1.48, 7.17, 6.07], [5.55, 0.11, 6.09], [4.2, 2.46, 6.11], [2.83, 4.79, 6.09], [4.2, 7.15, 6.09], [2.83, 9.51, 6.1], [6.91, 2.47, 6.12], [5.56, 4.8, 6.11], [-3.95, 7.17, 6.11], [0.1, 0.1, 6.11], [-1.26, 2.47, 6.12], [-2.61, 4.83, 6.11], [0.18, 6.4, 8.27], [-1.22, 8.79, 8.3], [2.83, 1.7, 8.33], [1.42, 4.02, 8.32], [2.88, 6.32, 8.23], [1.48, 8.73, 8.29], [5.57, 1.68, 8.35], [4.18, 3.99, 8.34], [5.59, 6.35, 8.34], [4.19, 8.69, 8.32], [8.24, 1.65, 8.35], [6.9, 4.03, 8.34], [-2.54, 6.43, 8.35], [-3.96, 8.76, 8.31], [0.06, 1.68, 8.32], [-1.28, 4.06, 8.31], [-0.78, 6.11, 10.68], [-2.51, 8.11, 10.43], [4.19, 1.11, 10.51], [2.62, 3.35, 10.52], [4.38, 5.41, 10.52], [2.6, 7.57, 10.44], [6.86, 0.62, 10.56], [7.97, 3.1, 10.53], [5.58, 7.92, 10.46], [9.56, 0.8, 10.47], [7.08, 5.64, 10.52], [1.41, 0.94, 10.47], [-0.14, 3.3, 10.48], [5.85, 7.78, 12.41], [-2.9, 5.54, 12.31], [-2.11, 8.41, 12.38], [-0.71, 3.34, 12.38], [0.03, 6.29, 12.43], [0.9, 9.21, 12.31], [1.29, 1.17, 12.42], [2.14, 4.07, 12.32], [2.91, 7.09, 12.37], [9.29, 0.5, 12.41], [4.25, 1.93, 12.3], [5.02, 4.82, 12.29], [7.14, 2.69, 12.29], [4.19, 8.2, 13.53], [6.29, 6.02, 13.46], [-3.72, 8.92, 13.54], [8.42, 3.85, 13.48], [-1.65, 6.74, 13.51], [-0.8, 9.65, 13.46], [-0.38, 1.7, 13.54], [0.48, 4.59, 13.5], [1.26, 7.5, 13.53], [7.56, 0.99, 13.49], [2.58, 2.41, 13.48], [3.37, 5.33, 13.46], [5.48, 3.15, 13.47], [5.89, 7.71, 14.99], [-2.89, 5.53, 14.96], [-2.06, 8.44, 14.99], [-0.8, 3.36, 14.99], [0.04, 6.26, 15.01], [0.86, 9.18, 14.98], [1.3, 1.2, 15.0], [2.13, 4.11, 14.96], [2.96, 7.0, 14.99], [9.22, 0.48, 15.01], [4.22, 1.93, 14.96], [5.05, 4.84, 14.95], [7.14, 2.65, 14.96], [4.21, 8.2, 16.39], [6.3, 6.03, 16.35], [-3.73, 8.93, 16.39], [8.4, 3.85, 16.36], [-1.64, 6.75, 16.38], [-0.8, 9.66, 16.37], [-0.38, 1.68, 16.4], [0.45, 4.58, 16.38], [1.28, 7.48, 16.39], [7.56, 0.96, 16.39], [2.54, 2.41, 16.37], [3.37, 5.31, 16.36], [5.46, 3.13, 16.35], [5.89, 7.72, 17.76], [-2.9, 5.54, 17.74], [-2.04, 8.45, 17.77], [-0.81, 3.36, 17.78], [0.03, 6.27, 17.79], [0.86, 9.17, 17.81], [1.3, 1.2, 17.78], [2.11, 4.11, 17.76], [2.94, 7.0, 17.78], [9.24, 0.47, 17.81], [4.21, 1.93, 17.76], [5.04, 4.83, 17.73], [7.13, 2.63, 17.76], [0.88, 6.79, 10.06]], "top_of_the_easiest_route_A": [[-0.43, 0.52, 22.31], [-1.57, 2.99, 22.34], [-3.02, 5.28, 22.33], [-4.5, 7.58, 22.34], [2.23, 0.54, 22.32], [1.05, 2.86, 22.46], [-0.28, 5.34, 22.25], [-1.76, 7.7, 22.26], [5.24, 0.46, 22.2], [3.84, 2.7, 22.31], [2.41, 5.04, 22.28], [1.03, 7.58, 22.39], [7.89, 0.48, 22.34], [6.6, 2.84, 22.31], [5.12, 5.13, 22.32], [3.67, 7.46, 22.26], [4.24, 8.22, 19.28], [6.31, 6.03, 19.2], [-3.7, 8.93, 19.24], [8.37, 3.82, 19.23], [-1.63, 6.71, 19.24], [-0.82, 9.67, 19.27], [-0.36, 1.66, 19.29], [0.43, 4.55, 19.25], [1.27, 7.48, 19.29], [7.55, 0.94, 19.28], [2.52, 2.43, 19.24], [3.36, 5.34, 19.24], [5.44, 3.14, 19.21], [6.0, 7.68, 20.37], [-2.93, 5.48, 20.34], [-2.02, 8.35, 20.38], [-0.93, 3.29, 20.42], [-0.01, 6.17, 20.42], [0.79, 9.21, 20.48], [1.41, 1.15, 20.45], [2.12, 4.19, 20.41], [3.01, 7.04, 20.4], [9.27, 0.47, 20.51], [4.17, 2.06, 20.4], [5.05, 4.89, 20.34], [7.04, 2.67, 20.37], [-3.99, 8.74, 1.69], [0.13, 1.7, 1.71], [-1.21, 4.09, 1.67], [-2.6, 6.42, 1.66], [-1.24, 8.76, 1.64], [2.87, 1.65, 1.71], [1.5, 4.05, 1.7], [0.12, 6.42, 1.67], [1.51, 8.75, 1.67], [5.61, 1.66, 1.65], [4.23, 4.0, 1.66], [2.85, 6.35, 1.66], [4.21, 8.73, 1.68], [8.32, 1.71, 1.67], [6.94, 4.04, 1.65], [5.54, 6.36, 1.66], [-2.57, 7.97, 3.88], [1.5, 0.9, 3.91], [0.14, 3.27, 3.89], [-1.22, 5.64, 3.87], [0.16, 7.97, 3.89], [4.24, 0.89, 3.87], [2.87, 3.23, 3.88], [1.51, 5.59, 3.9], [2.87, 7.95, 3.86], [6.94, 0.9, 3.87], [5.58, 3.24, 3.87], [4.22, 5.58, 3.89], [5.56, 7.95, 3.89], [9.65, 0.9, 3.89], [8.29, 3.27, 3.87], [6.93, 5.61, 3.87], [-1.21, 7.2, 6.1], [2.88, 0.12, 6.1], [1.49, 2.48, 6.12], [0.14, 4.84, 6.1], [1.51, 7.17, 6.1], [5.61, 0.11, 6.12], [4.23, 2.46, 6.12], [2.86, 4.82, 6.12], [4.22, 7.17, 6.09], [2.87, 9.49, 6.08], [6.95, 2.47, 6.09], [5.59, 4.81, 6.1], [-3.93, 7.19, 6.09], [0.15, 0.12, 6.08], [-1.22, 2.48, 6.08], [-2.56, 4.84, 6.07], [0.18, 6.42, 8.32], [-1.16, 8.82, 8.33], [2.85, 1.72, 8.33], [1.45, 4.07, 8.36], [2.87, 6.34, 8.34], [1.55, 8.66, 8.33], [5.62, 1.71, 8.35], [4.2, 4.01, 8.31], [5.6, 6.36, 8.31], [4.25, 8.7, 8.28], [8.3, 1.72, 8.24], [6.96, 4.11, 8.25], [-2.52, 6.47, 8.33], [-3.92, 8.78, 8.3], [0.11, 1.71, 8.3], [-1.23, 4.13, 8.3], [-0.99, 5.9, 10.52], [-2.49, 8.13, 10.44], [4.2, 1.13, 10.52], [2.62, 3.36, 10.52], [4.45, 5.36, 10.52], [3.03, 7.72, 10.48], [6.75, 0.39, 10.59], [6.59, 3.01, 10.55], [5.67, 7.91, 10.44], [9.52, 0.8, 10.48], [7.15, 5.64, 10.5], [1.4, 0.95, 10.45], [-0.19, 3.26, 10.49], [5.83, 7.77, 12.42], [-2.95, 5.47, 12.34], [-2.15, 8.4, 12.37], [-0.84, 3.36, 12.36], [-0.03, 6.25, 12.24], [0.86, 9.14, 12.35], [1.26, 1.15, 12.42], [2.12, 4.06, 12.31], [2.88, 7.06, 12.33], [9.24, 0.5, 12.43], [4.18, 1.9, 12.35], [4.99, 4.83, 12.35], [7.09, 2.71, 12.44], [4.16, 8.2, 13.53], [6.26, 6.02, 13.48], [-3.75, 8.9, 13.55], [8.39, 3.84, 13.55], [-1.67, 6.7, 13.46], [-0.84, 9.62, 13.48], [-0.4, 1.7, 13.54], [0.44, 4.57, 13.45], [1.21, 7.45, 13.48], [7.52, 0.97, 13.51], [2.52, 2.4, 13.5], [3.33, 5.33, 13.46], [5.42, 3.13, 13.52], [5.86, 7.71, 15.0], [-2.91, 5.53, 14.97], [-2.08, 8.43, 14.98], [-0.81, 3.36, 15.0], [0.0, 6.25, 14.95], [0.83, 9.16, 14.98], [1.27, 1.2, 15.01], [2.1, 4.1, 14.96], [2.92, 6.99, 14.98], [9.2, 0.47, 15.01], [4.19, 1.92, 14.98], [5.03, 4.82, 14.97], [7.12, 2.63, 15.01], [4.19, 8.2, 16.39], [6.28, 6.02, 16.36], [-3.74, 8.92, 16.39], [8.38, 3.84, 16.38], [-1.66, 6.74, 16.36], [-0.82, 9.64, 16.38], [-0.4, 1.67, 16.4], [0.43, 4.57, 16.36], [1.26, 7.47, 16.38], [7.54, 0.94, 16.4], [2.52, 2.41, 16.38], [3.35, 5.31, 16.36], [5.44, 3.12, 16.37], [5.88, 7.72, 17.76], [-2.91, 5.54, 17.74], [-2.06, 8.44, 17.76], [-0.82, 3.35, 17.78], [0.02, 6.26, 17.78], [0.85, 9.16, 17.81], [1.28, 1.2, 17.78], [2.1, 4.11, 17.76], [2.93, 7.0, 17.78], [9.23, 0.46, 17.82], [4.19, 1.92, 17.77], [5.02, 4.83, 17.74], [7.12, 2.62, 17.77], [-2.56, 2.31, 10.11]]}, "run_times": ["search for forms and paths on the learned potential PET-MAD, 16 runs (108 to 185 atoms): 2 to 3,362 s each on 8 vCPUs (AMD EPYC, Intel Xeon).", "search for forms and paths on the learned potential PET-MAD (185 atoms): 8,292 s on 16 vCPUs (Intel Xeon).", "force constants on the learned potential PET-MAD, from which DFT's optimiser starts, 26 runs (184 to 185 atoms): 55 to 238 s each on 8 vCPUs (AMD EPYC, Intel Xeon).", "r²SCAN relaxations of forms, paths and saddles in the DFT code, 26 runs (184 to 185 atoms): 16 to 170 s each on one H100.", "r²SCAN single point, with a search for lower electronic states, in the DFT code, 14 runs (184 to 185 atoms): 66 to 93 s each on one H100.", "PBEsol stresses of the perfect crystal, for its lattice, in the DFT code (1 atoms): 5 s on 16 vCPUs (AMD EPYC).", "PBEsol single point, with a search for lower electronic states, in the DFT code, 7 runs (108 to 185 atoms): 22 to 43 s each on one H100.", "RPBE stresses of the perfect crystal, for its lattice, in the DFT code (1 atoms): 5 s on 16 vCPUs (AMD EPYC).", "RPBE single point, with a search for lower electronic states, in the DFT code, 7 runs (108 to 185 atoms): 29 to 54 s each on one H100.", "r²SCAN relaxations of forms, paths and saddles in the DFT code, 2 runs (185 atoms): 334 to 5,065 s each on 16 vCPUs (AMD EPYC, Intel Xeon).", "r²SCAN single point, with a search for lower electronic states, in the DFT code, 2 runs (108 to 184 atoms): 49 to 62 s each on one H200.", "PBEsol single point, with a search for lower electronic states, in the DFT code, 2 runs (108 to 184 atoms): 20 to 35 s each on one H200.", "RPBE single point, with a search for lower electronic states, in the DFT code, 2 runs (108 to 184 atoms): 27 to 34 s each on one H200.", "r²SCAN relaxations of forms, paths and saddles in the DFT code, 4 runs (108 to 109 atoms): 224 to 365 s each on 8 vCPUs (AMD EPYC).", "r²SCAN single point, with a search for lower electronic states, in the DFT code, 4 runs (108 to 109 atoms): 472 to 705 s each on 16 vCPUs (AMD EPYC 9755, Intel Xeon 6975P-C)."]}